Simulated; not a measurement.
{"material": "Fm-3m PrN(100) on Fm-3m RbH(100)", "family": "junctions of semiconductors and insulators", "design": {"substrate": "RbH", "film": "PrN", "fit": 1}, "method": "One abrupt interface between two stoichiometric slabs in vacuum, at 0 K, with the film strained to the substrate. Indices are on the axes of each space group's standard setting. Each crystal was relaxed beforehand in r²SCAN+rVV10 in VASP. The learned potential PET-MAD ranked its faces and endings, and with D3 chose the arrangement, and but for magnetic metals and some other magnets set the film's thinning and inner displacements and each slab's far face, which DFT holds as they are. r²SCAN+rVV10 in our DFT code (PAW, 480 eV, dipole correction) relaxed up to 6 Å on each side of the interface, and the same atoms of each slab alone, for up to three pairs of endings. The values are those of the pair with the highest work of separation less the cost of its two cuts, which is the potential's less what the bare slabs gain in DFT. Band edges are those of the unstrained bulk crystals in HSE06, plus any spin–orbit shift from r²SCAN in VASP, lined up by the atoms' potentials in each slab's middle, and followed to the interface along any field there.", "check_against_measurements": {"summary": "The valence offsets were compared with published measurements on 103 pairs, whatever face was measured, and the conduction offsets on 40, many of them derived from measured gaps. They were 0.91 and 0.93 eV off (root mean square). Half of the valence offsets were within 0.38 eV, but 19 missed by over 1 eV, and the worst by 3.9 eV. Sorted afterwards, those with a face that is said to be made neutral by a partly filled plane, or with a warning of a field, did no better than predicting no change, and those with a gap of over 6 eV were about 1.2 eV off. The work and the dipole are unchecked. About a fifth of the library was added after this comparison: most of its magnets, ordered alloys and semimetals, every crystal of over 24 atoms, and those with Pr, Nd or a noble gas.", "properties": {"valence offset": {"bar": "missed, with a mean error in a change of 0.92 eV, against a bar of 0.35 and 1.76 for predicting no change", "least_change_taken_as_resolved": "0.95 eV"}, "conduction offset": {"bar": "missed, with a mean error in a change of 0.70 eV, against a bar of 0.35 and 1.42 for predicting no change", "least_change_taken_as_resolved": "0.95 eV"}}}, "known_limit": "Our DFT code often warns that a k-mesh, which is shifted off Γ, lacks the crystal's symmetry. For 107 bulk crystals with that warning, the HSE06 gaps were within 0.1 eV of VASP's. Its effect on the slabs is untested.", "warnings": ["The 4f electrons of Pr are held in the core, as for a trivalent atom, by pslibrary's PAW files with an added f projector that was set by agreement with VASP.", "In real PrN, 4f levels can lie inside this gap, which may then be narrower, and neither code has them.", "Nothing tests how far the two crystals would react in time, or whether this interface could be grown. Other faces, endings or oxygen contents can give very different values."], "caution": "Some of these results are doubtful; see the notes after them.", "substrate": {"formula": "RbH", "space_group": "Fm-3m", "lattice_lengths_A": [5.961, 5.961, 5.961], "face": "(100)", "cells_in_the_ending": 1, "outer_planes_before_relaxing": "RbH, RbH at 3.0 Å", "on_the_relaxed_bare_face": "each element's outermost atom lies at a depth of 0.0 Å for Rb and 0.1 Å for H", "hse06_gap_eV": 3.9, "r2scan_rvv10_gap_without_spin_orbit_coupling_eV": 3.24, "spin_orbit_coupling_included": true, "bare_ionisation_energy_eV": 4.0, "bare_electron_affinity_eV": 0.1}, "film": {"formula": "PrN", "space_group": "Fm-3m", "lattice_lengths_A": [5.202, 5.202, 5.202], "face": "(100)", "cells_in_the_ending": 1, "outer_planes_before_relaxing": "PrN, PrN at 2.6 Å", "on_the_relaxed_bare_face": "each element's outermost atom lies at a depth of 0.0 Å for Pr and 0.1 Å for N", "note": "The lattice lengths are the unstrained crystal's, and the bare levels the strained film's.", "hse06_gap_eV": 0.42, "r2scan_rvv10_gap_without_spin_orbit_coupling_eV": 0.06, "spin_orbit_coupling_included": true, "bare_ionisation_energy_eV": 3.82, "bare_electron_affinity_eV": 3.41}, "fit": "5 cells of PrN(100) on 4 of RbH(100), with [031] along [011], in 71.1 Å² and 146 atoms; the film is strained by +2.5% and +2.5% in the plane and −1.2% along its normal", "values": {"valence_offset_eV": 2.04, "conduction_offset_eV": -1.44, "work_of_separation_J_per_m2": 0.34, "shortest_distance_across_A": 2.57, "interface_dipole_eV": 1.87, "alignment": "straddling (type I), with the lower conduction edge in PrN and the higher valence edge in PrN"}, "standard_errors": {}, "definitions": {"valence_offset_eV": "The film's valence edge less the substrate's.", "conduction_offset_eV": "The film's conduction edge less the substrate's.", "work_of_separation_J_per_m2": "The energy to part the interface into two relaxed slabs, with the film still strained.", "shortest_distance_across_A": "The shortest distance between an atom of the substrate and one of the film.", "interface_dipole_eV": "How far joining raises the film's levels against the substrate's, from where a common vacuum level puts them."}, "search": ["the learned potential PET-MAD, with D3's dispersion, relaxed 32 placings, and has a work of separation of 0.40 J/m² for this one", "RbH ends, before relaxing and in one cell of its face, in RbH, RbH at 3.0 Å", "PrN ends, before relaxing and in one cell of its face, in PrN, PrN at 2.6 Å", "the potential has no spin, and was given La in place of Pr"], "other_endings": [], "bonding": "shortest distance across 2.57 Å (Pr–H, the film's atom first); contacts within 1.17 times their covalent radii and 0.7 Å of both atoms' shortest: Pr–H 5.6 per nm² at 2.57–2.74 Å, N–Rb 5.6 per nm² at 2.95–3.12 Å", "structure": {"cell_A": [[8.43, 0.0, 0.0], [0.0, 8.43, 0.0], [0.0, 0.0, 56.0]], "symbols": "Rb H Rb H Rb H Rb H Rb H Rb H Rb H Rb H Rb H Rb H Rb H Rb H Rb H Rb H Rb H Rb H Rb H Rb H Rb H Rb H Rb H Rb H Rb H Rb H Rb H Rb H Rb H Rb H Pr N Pr N Pr N Pr N Pr N Pr N Pr N Pr N Pr N Pr N Pr N Pr N Pr N Pr N Pr N Pr N Pr N Pr N Pr N Pr N Pr N Pr N Pr N Pr N Pr N Pr N Pr N Pr N Pr N Pr N Pr N Pr N Pr N Pr N Pr N Pr N Pr N Pr N Pr N Pr N Pr N Pr N Pr N Pr N Pr N", "substrate_atoms": 56, "positions_from_the_learned_potential_A": [[8.43, 8.43, 7.36], [2.1, 2.1, 7.43], [2.12, 2.12, 10.34], [8.43, 0.0, 10.32], [0.0, 0.0, 13.32], [2.11, 2.11, 13.32], [2.11, 2.11, 16.3], [0.0, 0.0, 16.3], [0.0, 0.0, 19.28], [2.11, 2.11, 19.28], [2.21, 2.08, 22.16], [8.34, 0.16, 22.68], [1.4, 7.89, 25.25], [2.6, 1.86, 25.36], [8.43, 4.21, 7.36], [2.1, 6.32, 7.43], [2.12, 6.33, 10.34], [8.43, 4.22, 10.32], [0.0, 4.21, 13.32], [2.11, 6.32, 13.32], [2.11, 6.32, 16.3], [0.0, 4.21, 16.3], [0.0, 4.21, 19.28], [2.11, 6.32, 19.28], [2.11, 6.26, 22.16], [0.04, 4.14, 22.2], [0.1, 3.05, 25.0], [1.08, 5.35, 25.49], [4.21, 8.43, 7.36], [6.32, 2.1, 7.43], [6.33, 2.12, 10.34], [4.21, 0.0, 10.32], [4.21, 0.0, 13.32], [6.32, 2.11, 13.32], [6.32, 2.11, 16.3], [4.21, 0.0, 16.3], [4.21, 0.0, 19.28], [6.32, 2.11, 19.28], [6.29, 2.26, 22.06], [4.26, 0.04, 22.26], [5.14, 0.72, 25.12], [6.02, 3.23, 25.46], [4.21, 4.21, 7.36], [6.32, 6.32, 7.43], [6.33, 6.33, 10.34], [4.21, 4.22, 10.32], [4.21, 4.21, 13.32], [6.32, 6.32, 13.32], [6.32, 6.32, 16.3], [4.21, 4.21, 16.3], [4.21, 4.21, 19.28], [6.32, 6.32, 19.28], [6.31, 6.28, 22.5], [4.16, 4.25, 22.18], [3.67, 4.38, 25.1], [4.0, 6.91, 25.54], [4.26, 6.92, 48.64], [3.42, 4.38, 48.55], [3.42, 4.39, 46.13], [4.25, 6.92, 46.22], [2.57, 1.86, 43.54], [3.41, 4.39, 43.54], [3.41, 4.39, 40.97], [5.94, 3.55, 40.97], [4.26, 6.92, 38.4], [3.41, 4.39, 38.4], [3.41, 4.39, 35.83], [0.88, 5.23, 35.83], [4.26, 6.92, 33.26], [3.41, 4.39, 33.26], [3.4, 4.38, 30.66], [4.26, 6.92, 30.64], [4.27, 6.88, 28.1], [3.56, 4.41, 28.22], [5.94, 3.54, 48.64], [5.1, 1.01, 48.55], [5.1, 1.02, 46.13], [5.94, 3.55, 46.22], [4.26, 6.92, 43.54], [5.1, 1.02, 43.54], [5.1, 1.02, 40.97], [7.63, 0.17, 40.97], [5.94, 3.55, 38.4], [5.1, 1.02, 38.4], [5.1, 1.02, 35.83], [2.57, 1.86, 35.83], [5.94, 3.55, 33.26], [5.1, 1.02, 33.26], [5.07, 1.02, 30.67], [5.97, 3.54, 30.63], [5.92, 3.5, 28.09], [5.18, 1.03, 28.21], [0.89, 5.23, 48.64], [0.05, 2.69, 48.55], [0.05, 2.7, 46.13], [0.88, 5.23, 46.22], [7.63, 0.17, 43.54], [0.04, 2.7, 43.54], [0.04, 2.7, 40.97], [2.57, 1.86, 40.97], [0.88, 5.23, 38.4], [0.04, 2.7, 38.4], [0.04, 2.7, 35.83], [5.94, 3.55, 35.83], [0.88, 5.23, 33.26], [0.04, 2.7, 33.26], [0.04, 2.73, 30.67], [0.89, 5.24, 30.62], [0.82, 5.25, 28.09], [0.14, 2.75, 28.19], [2.57, 1.86, 48.64], [1.73, 7.75, 48.55], [1.73, 7.76, 46.13], [2.57, 1.86, 46.22], [0.88, 5.23, 43.54], [1.73, 7.76, 43.54], [1.73, 7.76, 40.97], [4.26, 6.92, 40.97], [2.57, 1.86, 38.4], [1.73, 7.76, 38.4], [1.73, 7.76, 35.83], [7.63, 0.17, 35.83], [2.57, 1.86, 33.26], [1.73, 7.76, 33.26], [1.75, 7.73, 30.67], [2.58, 1.87, 30.62], [2.53, 1.85, 28.12], [1.76, 7.83, 28.22], [7.63, 0.17, 48.64], [6.79, 6.07, 48.55], [6.79, 6.08, 46.13], [7.62, 0.17, 46.22], [5.94, 3.55, 43.54], [6.79, 6.08, 43.54], [6.79, 6.08, 40.97], [0.88, 5.23, 40.97], [7.63, 0.17, 38.4], [6.79, 6.08, 38.4], [6.79, 6.08, 35.83], [4.26, 6.92, 35.83], [7.63, 0.17, 33.26], [6.79, 6.08, 33.26], [6.76, 6.04, 30.68], [7.62, 0.18, 30.63], [7.61, 0.16, 28.27], [6.87, 6.14, 28.24]], "relaxed_positions_A": [[8.43, 8.43, 7.36], [2.1, 2.1, 7.43], [2.12, 2.12, 10.34], [8.43, 0.0, 10.32], [0.0, 0.0, 13.32], [2.11, 2.11, 13.32], [2.11, 2.11, 16.3], [0.0, 0.0, 16.3], [0.0, 0.0, 19.28], [2.11, 2.11, 19.28], [2.2, 2.06, 22.22], [8.35, 0.12, 22.64], [1.41, 7.88, 25.26], [2.61, 1.84, 25.38], [8.43, 4.21, 7.36], [2.1, 6.32, 7.43], [2.12, 6.33, 10.34], [8.43, 4.22, 10.32], [0.0, 4.21, 13.32], [2.11, 6.32, 13.32], [2.11, 6.32, 16.3], [0.0, 4.21, 16.3], [0.0, 4.21, 19.28], [2.11, 6.32, 19.28], [2.11, 6.25, 22.23], [0.05, 4.14, 22.17], [0.1, 2.98, 25.04], [1.01, 5.34, 25.51], [4.21, 8.43, 7.36], [6.32, 2.1, 7.43], [6.33, 2.12, 10.34], [4.21, 0.0, 10.32], [4.21, 0.0, 13.32], [6.32, 2.11, 13.32], [6.32, 2.11, 16.3], [4.21, 0.0, 16.3], [4.21, 0.0, 19.28], [6.32, 2.11, 19.28], [6.29, 2.25, 22.1], [4.27, 0.03, 22.21], [5.16, 0.8, 25.14], [6.01, 3.37, 25.4], [4.21, 4.21, 7.36], [6.32, 6.32, 7.43], [6.33, 6.33, 10.34], [4.21, 4.22, 10.32], [4.21, 4.21, 13.32], [6.32, 6.32, 13.32], [6.32, 6.32, 16.3], [4.21, 4.21, 16.3], [4.21, 4.21, 19.28], [6.32, 6.32, 19.28], [6.28, 6.21, 22.84], [4.16, 4.23, 22.14], [3.57, 4.37, 25.12], [4.08, 6.92, 25.48], [4.26, 6.92, 48.59], [3.42, 4.39, 48.5], [3.42, 4.39, 46.08], [4.25, 6.92, 46.16], [2.57, 1.87, 43.49], [3.41, 4.39, 43.49], [3.41, 4.39, 40.92], [5.94, 3.55, 40.92], [4.26, 6.92, 38.35], [3.41, 4.39, 38.35], [3.41, 4.39, 35.78], [0.89, 5.24, 35.78], [4.26, 6.92, 33.21], [3.41, 4.39, 33.21], [3.39, 4.39, 30.61], [4.24, 6.92, 30.6], [4.25, 6.87, 28.07], [3.57, 4.43, 28.17], [5.94, 3.55, 48.59], [5.1, 1.01, 48.5], [5.1, 1.02, 46.08], [5.94, 3.55, 46.16], [4.26, 6.92, 43.49], [5.1, 1.02, 43.49], [5.1, 1.02, 40.92], [7.63, 0.18, 40.92], [5.94, 3.55, 38.35], [5.1, 1.02, 38.35], [5.1, 1.02, 35.78], [2.57, 1.87, 35.78], [5.94, 3.55, 33.21], [5.1, 1.02, 33.21], [5.06, 1.03, 30.63], [5.97, 3.56, 30.6], [5.9, 3.52, 28.07], [5.22, 1.06, 28.17], [0.89, 5.24, 48.59], [0.05, 2.7, 48.5], [0.05, 2.71, 46.08], [0.88, 5.24, 46.16], [7.63, 0.18, 43.49], [0.04, 2.71, 43.49], [0.04, 2.71, 40.92], [2.57, 1.87, 40.92], [0.89, 5.24, 38.35], [0.04, 2.71, 38.35], [0.04, 2.71, 35.78], [5.94, 3.55, 35.78], [0.89, 5.24, 33.21], [0.04, 2.71, 33.21], [0.03, 2.74, 30.63], [0.9, 5.23, 30.6], [0.79, 5.26, 28.07], [0.16, 2.73, 28.16], [2.57, 1.86, 48.59], [1.73, 7.76, 48.5], [1.73, 7.77, 46.08], [2.57, 1.87, 46.16], [0.89, 5.24, 43.49], [1.73, 7.77, 43.49], [1.73, 7.77, 40.92], [4.26, 6.92, 40.92], [2.57, 1.87, 38.35], [1.73, 7.77, 38.35], [1.73, 7.77, 35.78], [7.63, 0.18, 35.78], [2.57, 1.87, 33.21], [1.73, 7.77, 33.21], [1.75, 7.74, 30.63], [2.59, 1.87, 30.59], [2.52, 1.85, 28.11], [1.78, 7.82, 28.18], [7.63, 0.18, 48.59], [6.79, 6.07, 48.5], [6.79, 6.08, 46.08], [7.63, 0.18, 46.16], [5.94, 3.55, 43.49], [6.79, 6.08, 43.49], [6.79, 6.08, 40.92], [0.89, 5.24, 40.92], [7.63, 0.18, 38.35], [6.79, 6.08, 38.35], [6.79, 6.08, 35.78], [4.26, 6.92, 35.78], [7.63, 0.18, 33.21], [6.79, 6.08, 33.21], [6.75, 6.04, 30.64], [7.63, 0.19, 30.6], [7.59, 0.17, 28.25], [6.89, 6.15, 28.23]], "largest_force_eV_per_A": 0.069}, "notes_on_the_results": {"warnings": ["r²SCAN all but closes PrN's gap, so its edges are less sure.", "The joined cell has rearranged, moving an atom of H in RbH by 2.3 Å, and another search could end elsewhere."]}, "run_times": ["structure search with the learned potential PET-MAD and D3 (146 atoms): 212 s on 16 vCPUs (AMD EPYC).", "r²SCAN+rVV10 potentials and edges of a bulk crystal in our DFT code, 2 runs (2 atoms): 4 to 5 s each on 16 vCPUs (AMD EPYC).", "HSE06 band edges of a bulk crystal in our DFT code (2 atoms): 5 s on 16 vCPUs (AMD EPYC).", "HSE06 band edges of a bulk crystal in our DFT code (2 atoms): 28 s on 16 vCPUs (AMD EPYC).", "r²SCAN+rVV10 relaxation of a slab in our DFT code, 3 runs (56 to 146 atoms): 51 to 524 s each on 16 vCPUs (Intel Xeon).", "r²SCAN+rVV10 single point of a slab in our DFT code, 3 runs (56 to 146 atoms): 48 to 690 s each on 16 vCPUs (Intel Xeon)."]}